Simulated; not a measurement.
{"formula": "Ti13Si3", "space_group": "Pmm2", "property": "orbital make-up of the electronic states", "method": {"name": "r²SCAN, with Löwdin's projections of the states", "program": "our DFT code", "known_error": "In our tests on 61 crystals, our DFT code and VASP agreed within 0.05 eV on a centre and 1 point on a share nine times in ten, but another choice of orbitals often changes a share by 10 to 60% of itself, and typically moves a centre by 0.1 eV, or by 0.3 for an early metal's d and 0.7 for a metal's p."}, "notes": ["Our DFT code projects the states on free atoms' orbitals, made orthogonal by Löwdin's method, and our own script averages over energy, so counts and shares are approximate.", "A shell's centre is the mean energy of the middle 80% of its filled states, over all its element's atoms, and its marks are the means around their 10% and 90% points. Its count includes its share of the bonds, so a formally empty shell has one too.", "Energies are from the Fermi level, and states are counted down to −17 eV. A shell may have gaps between its marks, so its centre is a mean and needn't be a level. Weight in a distant band can pull a mark far out, and the centre too.", "Densities of states are of both spins, and are converged to about 5%, except beside narrow peaks and in dips. Those at the Fermi level are averaged over about 0.1 eV, so beside a steep edge they take in its tail.", "The rest of the states lies in shells that aren't named, such as most elements' outer s, or in no orbital, as between the atoms. Most metals' empty p shells aren't projected on, so their neighbours' counts and shares take in part of that weight.", "The remaining notes are on the crystal's structure and ground state.", "r²SCAN can give a metal moments that are too large, or that the real one lacks, and can choose the wrong order."], "structure": {"cell": {"a": 4.514, "b": 6, "c": 9.447}, "sites": [["Ti", "1a", 0, 0, 0], ["Ti", "1a", 0, 0, 0.4707], ["Ti", "1b", 0, 0.5, -0.0226], ["Ti", "1c", 0.5, 0, 0.1948], ["Ti", "1d", 0.5, 0.5, 0.679], ["Ti", "2g", 0, 0.2324, 0.7273], ["Ti", "2g", 0, 0.2787, 0.237], ["Ti", "2h", 0.5, 0.2347, 0.9222], ["Ti", "2h", 0.5, 0.274, 0.4269], ["Si", "1b", 0, 0.5, 0.4977], ["Si", "1c", 0.5, 0, 0.6595], ["Si", "1d", 0.5, 0.5, 0.1616]], "relaxed_in": "r²SCAN", "starting_structure": "a guess, made by putting other elements into another crystal's structure, and relaxing or resizing it with learned potentials"}, "values": {"filled_shells": {"Ti 3d": {"electrons_per_atom": 3.0, "centre_eV": -1.36, "lower_mark_eV": -3.4, "upper_mark_eV": -0.3}, "Si 3p": {"electrons_per_atom": 3.3, "centre_eV": -3.31, "lower_mark_eV": -4.8, "upper_mark_eV": -1.5}}, "states_at_the_fermi_level_per_eV_per_atom": 0.68, "mean_states_per_eV_per_atom_in_ranges_from_the_fermi_level": {"−1.5 to 0 eV": 1.14, "−0.3 to 0 eV": 0.82, "0 to 0.3 eV": 0.9, "0 to 1.5 eV": 1.12}, "shares_at_the_fermi_level_percent": {"Ti 3d": 87, "Si 3p": 4, "the rest": 9}, "states_at_the_fermi_level_per_eV_per_atom_of_its_element": {"Ti 3d": 0.72, "Si 3p": 0.13}}, "ground_state": {"method": "r²SCAN", "program": "our DFT code", "energy_above_hull_meV_per_atom": 77, "magnetic_order": "ferrimagnetic", "kind_of_order_is_decided_in_this_method": false}, "notes_on_the_results": {"notes": ["Within 1.5 eV of the Fermi level the density of states, per eV and atom and averaged over about 0.1 eV, is highest (1.45) at −0.50 eV. It stays above half of that from −1.58 to −0.12 eV, which reaches beyond those 1.5 eV. Within 1.5 eV of the Fermi level it is lowest (0.65) at −0.05 eV."]}, "run_times": {"this_property": ["Our DFT code, r²SCAN single point with density of states (16 atoms, 192 k-points, 1,155-point k-mesh for the density of states, spin-polarised): 4.1 min on 16 vCPUs (AMD EPYC)."]}}